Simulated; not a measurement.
{"material": "P-3m1 CaI₂(0001) on I4₁/amd ThCl₄(100)", "family": "junctions of semiconductors and insulators", "design": {"substrate": "ThCl4", "film": "CaI2", "fit": 1}, "method": "One abrupt interface between two stoichiometric slabs in vacuum, at 0 K, with the film strained to the substrate. Indices are on the axes of each space group's standard setting. Each crystal was relaxed beforehand in r²SCAN+rVV10 in VASP. The learned potential PET-MAD ranked its faces and endings, and with D3 chose the arrangement, and but for magnetic metals and some other magnets set the film's thinning and inner displacements and each slab's far face, which DFT holds as they are. r²SCAN+rVV10 in our DFT code (PAW, 480 eV, dipole correction) relaxed up to 6 Å on each side of the interface, and the same atoms of each slab alone, for up to three pairs of endings. The values are those of the pair with the highest work of separation less the cost of its two cuts, which is the potential's less what the bare slabs gain in DFT. Band edges are those of the unstrained bulk crystals in HSE06, plus any spin–orbit shift from r²SCAN in VASP, lined up by the atoms' potentials in each slab's middle, and followed to the interface along any field there.", "check_against_measurements": {"summary": "The valence offsets were compared with published measurements on 103 pairs, whatever face was measured, and the conduction offsets on 40, many of them derived from measured gaps. They were 0.91 and 0.93 eV off (root mean square). Half of the valence offsets were within 0.38 eV, but 19 missed by over 1 eV, and the worst by 3.9 eV. Sorted afterwards, those with a face that is said to be made neutral by a partly filled plane, or with a warning of a field, did no better than predicting no change, and those with a gap of over 6 eV were about 1.2 eV off. The work and the dipole are unchecked. About a fifth of the library was added after this comparison: most of its magnets, ordered alloys and semimetals, every crystal of over 24 atoms, and those with Pr, Nd or a noble gas.", "properties": {"valence offset": {"bar": "missed, with a mean error in a change of 0.92 eV, against a bar of 0.35 and 1.76 for predicting no change", "least_change_taken_as_resolved": "0.95 eV"}, "conduction offset": {"bar": "missed, with a mean error in a change of 0.70 eV, against a bar of 0.35 and 1.42 for predicting no change", "least_change_taken_as_resolved": "0.95 eV"}}}, "warnings": ["Nothing tests how far the two crystals would react in time, or whether this interface could be grown. Other faces, endings or oxygen contents can give very different values."], "substrate": {"formula": "ThCl4", "space_group": "I4_1/amd", "lattice_lengths_A": [8.504, 8.504, 7.486], "face": "(100)", "cells_in_the_ending": 1, "outer_planes_before_relaxing": "Cl₂, Th₂Cl₄ at 2.7 Å", "on_the_relaxed_bare_face": "each element's outermost atom lies at a depth of 0.0 Å for Cl and 2.5 Å for Th", "hse06_gap_eV": 5.08, "r2scan_rvv10_gap_without_spin_orbit_coupling_eV": 4.2, "spin_orbit_coupling_included": true, "bare_ionisation_energy_eV": 9.08, "bare_electron_affinity_eV": 4.0}, "film": {"formula": "CaI2", "space_group": "P-3m1", "lattice_lengths_A": [4.473, 4.473, 6.988], "face": "(0001)", "cells_in_the_ending": 1, "outer_planes_before_relaxing": "I, Ca at 1.8 Å", "on_the_relaxed_bare_face": "each element's outermost atom lies at a depth of 0.0 Å for I and 1.9 Å for Ca", "note": "The lattice lengths are the unstrained crystal's, and the bare levels the strained film's.", "hse06_gap_eV": 4.28, "r2scan_rvv10_gap_without_spin_orbit_coupling_eV": 3.91, "spin_orbit_coupling_included": true, "bare_ionisation_energy_eV": 6.71, "bare_electron_affinity_eV": 2.43}, "fit": "4 cells of CaI₂(0001) on 1 of ThCl₄(100), with [1-100] along [001], in 63.7 Å² and 86 atoms; the film is strained by −3.4% and −4.9% in the plane and +3.6% along its normal", "values": {"valence_offset_eV": 2.42, "conduction_offset_eV": 1.63, "work_of_separation_J_per_m2": 0.11, "shortest_distance_across_A": 3.87, "interface_dipole_eV": 0.06, "alignment": "staggered (type II), with the lower conduction edge in ThCl₄ and the higher valence edge in CaI₂"}, "standard_errors": {}, "definitions": {"valence_offset_eV": "The film's valence edge less the substrate's.", "conduction_offset_eV": "The film's conduction edge less the substrate's.", "work_of_separation_J_per_m2": "The energy to part the interface into two relaxed slabs, with the film still strained.", "shortest_distance_across_A": "The shortest distance between an atom of the substrate and one of the film.", "interface_dipole_eV": "How far joining raises the film's levels against the substrate's, from where a common vacuum level puts them."}, "search": ["the learned potential PET-MAD, with D3's dispersion, relaxed 32 placings, and has a work of separation of 0.13 J/m² for this one", "ThCl₄ ends, before relaxing and in one cell of its face, in Cl₂, Th₂Cl₄ at 2.7 Å", "CaI₂ ends, before relaxing and in one cell of its face, in I, Ca at 1.8 Å"], "other_endings": [], "bonding": "shortest distance across 3.87 Å (I–Cl, the film's atom first); contacts within 1.17 times their covalent radii and 0.7 Å of both atoms' shortest: none", "structure": {"cell_A": [[7.486, 0.0, 0.0], [0.0, 8.504, 0.0], [0.0, 0.0, 56.0]], "symbols": "Cl Cl Th Th Cl Cl Cl Cl Cl Cl Cl Cl Th Th Cl Cl Cl Cl Cl Cl Cl Cl Th Th Cl Cl Cl Cl Cl Cl Cl Cl Th Th Cl Cl Cl Cl Cl Cl Cl Cl Th Th Cl Cl Cl Cl Cl Cl I Ca I I Ca I I Ca I I Ca I I Ca I I Ca I I Ca I I Ca I I Ca I I Ca I I Ca I I Ca I", "substrate_atoms": 50, "positions_from_the_learned_potential_A": [[0.13, 0.02, 6.54], [5.44, 4.25, 6.55], [5.81, 4.25, 9.07], [7.29, 0.0, 9.07], [4.98, 6.89, 9.01], [0.63, 5.87, 8.99], [4.98, 1.62, 9.02], [0.64, 2.64, 9.0], [3.26, 4.26, 10.48], [2.35, 8.5, 10.48], [6.23, 4.26, 11.76], [6.88, 0.01, 11.76], [1.87, 0.0, 13.21], [3.74, 4.25, 13.21], [1.3, 2.66, 13.21], [4.32, 1.59, 13.21], [1.3, 5.84, 13.21], [4.32, 6.92, 13.21], [6.91, 0.0, 14.8], [6.19, 4.25, 14.8], [2.44, 0.0, 15.88], [3.17, 4.25, 15.88], [5.61, 4.25, 17.47], [0.0, 0.0, 17.47], [5.04, 6.92, 17.47], [0.57, 5.84, 17.47], [5.04, 1.59, 17.47], [0.57, 2.66, 17.47], [3.17, 4.25, 19.05], [2.44, 0.0, 19.05], [6.19, 4.25, 20.13], [6.91, 0.0, 20.13], [1.87, 0.0, 21.72], [3.74, 4.25, 21.72], [1.3, 2.66, 21.72], [4.32, 1.59, 21.72], [1.3, 5.84, 21.72], [4.32, 6.92, 21.72], [6.87, 0.02, 23.17], [6.23, 4.25, 23.18], [2.36, 0.0, 24.47], [3.26, 4.25, 24.47], [5.79, 4.25, 25.86], [7.3, 8.5, 25.85], [4.98, 6.89, 25.94], [0.62, 5.85, 25.93], [4.98, 1.6, 25.98], [0.63, 2.64, 25.94], [5.36, 4.27, 28.39], [0.29, 8.5, 28.36], [1.68, 2.11, 49.46], [0.42, 8.48, 47.61], [2.9, 8.49, 45.76], [1.65, 2.11, 42.27], [0.39, 8.49, 40.41], [2.87, 8.49, 38.55], [1.61, 2.13, 35.07], [0.35, 0.0, 33.2], [2.84, 0.0, 31.36], [1.68, 6.36, 49.46], [0.42, 4.23, 47.61], [2.9, 4.23, 45.76], [1.65, 6.36, 42.27], [0.39, 4.24, 40.41], [2.87, 4.24, 38.55], [1.61, 6.38, 35.07], [0.34, 4.25, 33.21], [2.82, 4.25, 31.36], [5.42, 4.23, 49.46], [4.16, 2.11, 47.61], [6.64, 2.11, 45.76], [5.39, 4.24, 42.27], [4.13, 2.11, 40.41], [6.62, 2.11, 38.55], [5.34, 4.25, 35.07], [4.09, 2.13, 33.19], [6.57, 2.13, 31.38], [5.42, 8.49, 49.46], [4.16, 6.36, 47.61], [6.64, 6.36, 45.76], [5.39, 8.49, 42.27], [4.13, 6.36, 40.41], [6.62, 6.36, 38.55], [5.35, 0.0, 35.06], [4.09, 6.38, 33.19], [6.58, 6.38, 31.38]], "relaxed_positions_A": [[0.13, 0.02, 6.54], [5.44, 4.25, 6.55], [5.81, 4.25, 9.07], [7.29, 0.0, 9.07], [4.98, 6.89, 9.01], [0.63, 5.87, 8.99], [4.98, 1.62, 9.02], [0.64, 2.64, 9.0], [3.26, 4.26, 10.48], [2.35, 8.5, 10.48], [6.23, 4.26, 11.76], [6.88, 0.01, 11.76], [1.87, 0.0, 13.21], [3.74, 4.25, 13.21], [1.3, 2.66, 13.21], [4.32, 1.59, 13.21], [1.3, 5.84, 13.21], [4.32, 6.92, 13.21], [6.91, 0.0, 14.8], [6.19, 4.25, 14.8], [2.44, 0.0, 15.88], [3.17, 4.25, 15.88], [5.61, 4.25, 17.47], [0.0, 0.0, 17.47], [5.04, 6.92, 17.47], [0.57, 5.84, 17.47], [5.04, 1.59, 17.47], [0.57, 2.66, 17.47], [3.17, 4.25, 19.05], [2.44, 0.0, 19.05], [6.19, 4.25, 20.13], [6.91, 0.0, 20.13], [1.87, 0.0, 21.72], [3.74, 4.25, 21.72], [1.3, 2.66, 21.72], [4.32, 1.59, 21.72], [1.3, 5.84, 21.72], [4.32, 6.92, 21.72], [6.88, 0.0, 23.18], [6.22, 4.25, 23.18], [2.36, -0.0, 24.45], [3.26, 4.25, 24.45], [5.8, 4.25, 25.87], [7.3, 8.5, 25.87], [4.99, 6.89, 25.92], [0.63, 5.86, 25.91], [4.99, 1.61, 25.94], [0.63, 2.64, 25.91], [5.36, 4.26, 28.38], [0.29, 8.5, 28.37], [1.68, 2.12, 49.47], [0.42, 8.5, 47.62], [2.91, 8.5, 45.77], [1.65, 2.12, 42.28], [0.39, 8.5, 40.42], [2.88, 8.5, 38.55], [1.61, 2.12, 35.08], [0.35, 0.0, 33.22], [2.84, -0.0, 31.36], [1.68, 6.37, 49.47], [0.42, 4.24, 47.62], [2.91, 4.25, 45.77], [1.65, 6.38, 42.28], [0.39, 4.25, 40.42], [2.88, 4.25, 38.55], [1.61, 6.38, 35.08], [0.34, 4.25, 33.24], [2.81, 4.25, 31.37], [5.43, 4.25, 49.47], [4.17, 2.12, 47.62], [6.65, 2.12, 45.77], [5.39, 4.25, 42.28], [4.14, 2.12, 40.42], [6.62, 2.12, 38.55], [5.34, 4.25, 35.09], [4.09, 2.13, 33.22], [6.57, 2.13, 31.38], [5.43, 8.5, 49.47], [4.17, 6.37, 47.62], [6.65, 6.37, 45.77], [5.39, 8.5, 42.28], [4.14, 6.37, 40.42], [6.62, 6.37, 38.55], [5.35, 0.0, 35.08], [4.09, 6.38, 33.22], [6.58, 6.38, 31.39]], "largest_force_eV_per_A": 0.037}, "run_times": ["structure search with the learned potential PET-MAD and D3 (86 atoms): 123 s on 16 vCPUs (Intel Xeon).", "r²SCAN+rVV10 potentials and edges of a bulk crystal in our DFT code, 2 runs (3 to 10 atoms): 3 to 5 s each on 16 vCPUs (AMD EPYC).", "HSE06 band edges of a bulk crystal in our DFT code, 2 runs (3 to 10 atoms): 5 to 11 s each on 16 vCPUs (AMD EPYC).", "r²SCAN+rVV10 relaxation of a slab in our DFT code, 3 runs (36 to 86 atoms): 23 to 162 s each on 16 vCPUs (AMD EPYC, Intel Xeon).", "r²SCAN+rVV10 single point of a slab in our DFT code, 3 runs (36 to 86 atoms): 24 to 224 s each on 16 vCPUs (AMD EPYC, Intel Xeon)."]}